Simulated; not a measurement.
{"formula": "Ba4YPd3O12", "space_group": "R-3m", "property": "magnetic ground state among collinear orders", "method": {"name": "r²SCAN", "program": "dft", "known_error": "On oxides and halides that come out as metals without a U in our tests, it told rightly whether a magnet has a net moment or is an antiferromagnet in 25 of 44, and gave moments to 32 of 38 that have no magnetic order. Its competing phases and elements may have used any of our builds. Put on one zero, their energies agreed within 0.13 meV per atom in nine of ten, but about one magnetic run in fifty ended in another state."}, "notes": ["The moments are spins alone, and a site's is that within a sphere whose radius is about 0.4 of its atom's shortest bond.", "A label such as Pd1 counts that element's sites, in the structure's order.", "Without a U, r²SCAN can turn an insulating oxide or halide with moments into a metal.", "r²SCAN can give a metal moments that are too large, or that the real one lacks, and can choose the wrong order."], "caution": "Some of these results are doubtful; see the notes after them.", "values": {"magnetic_order": "ferromagnetic", "kind_of_order_is_decided_in_this_method": true, "net_moment_μB_per_formula_unit": 0.99, "magnetisation_T": 0.039, "site_moments_μB": {"Pd1": 0.06, "Pd2": 0.13, "O1": 0.03, "O2": 0.07}, "spin_polarisation_at_fermi_level_percent": -77, "whole_band_gap_of_the_insulating_spin_eV": 2.26, "list_of_orders": [{"order": "parallel spins", "energy_meV_per_magnetic_atom": 0}, {"order": "no moments", "energy_meV_per_magnetic_atom": 8.6}]}, "structure": {"cell": {"a": 5.845, "c": 29.934}, "sites": [["Ba", "6c", 0, 0, 0.1258], ["Ba", "6c", 0, 0, 0.2873], ["Y", "3a", 0, 0, 0], ["Pd", "3b", 0, 0, 0.5], ["Pd", "6c", 0, 0, 0.412], ["O", "18h", 0.1516, 0.8484, 0.4568], ["O", "18h", 0.1592, 0.8408, 0.624]], "relaxed_in": "r²SCAN", "starting_structure": "a guess, made by putting other elements into another crystal's structure, and relaxing or resizing it with learned potentials"}, "ground_state": {"method": "r²SCAN", "program": "dft", "energy_above_hull_meV_per_atom": 6}, "notes_on_the_results": {"notes": ["By their coarse meshes of k-points, the list's energies can be several meV off.", "The polarisation is averaged over about 0.1 eV, and is negative since it favours the minority spin.", "This is the lowest state found from seven collinear starts. The list's distances and energies, per magnetic atom, are from rougher runs with fewer k-points, on the structure relaxed from parallel spins. With the full k-points, and relaxed only where that promised a gain, the best other state lies 9.2 meV per magnetic atom higher. The atoms that count as magnetic here are 2/3 of the Pd.", "The ground state's Fermi level lies about 0.1 eV below a gap of about 2.0 eV, with 1 hole between them for every 20 atoms. A functional without exact exchange, or a high symmetry, can spread out a carrier that the real crystal traps. It is a half-metal, with its gap in the majority spin. The polarisation's average reaches an edge of that gap, so the polarisation isn't a half-metal's 100% in the other spin, and the crystal may only be near one."]}}